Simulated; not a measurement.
{"formula": "Rb5CmO4", "space_group": "Pmmn", "property": "altermagnetism and spin splitting", "method": {"name": "r²SCAN+rVV10", "program": "dft", "known_error": "Its classing of a given order agreed with a second analysis for all 137 antiferromagnets in our tests, so it is as sure as the calculated order and structure."}, "notes": ["These values belong to the calculated collinear order, which may well not be the real one, and another order would have others.", "The values leave out spin–orbit coupling.", "The remaining notes are on the crystal's structure and ground state.", "Nearly all the compounds of Cm from which the hull is built are copies of like elements' compounds, so a missing competing phase is likelier than usual.", "The gap in r²SCAN+rVV10 is typically 20 to 30% too narrow, by our tests.", "With spin–orbit coupling a gap in r²SCAN+rVV10 is usually too narrow, so it needn't be nearer the real one than the gap without.", "r²SCAN+rVV10 can choose the wrong magnetic order, or give one to a crystal that really has none."], "caution": "The crystal's structure or ground state is in some doubt; see the notes after the results.", "values": {"is_altermagnet": false, "largest_spin_moment_within_a_sphere_μB": 6.12}, "structure": {"origin_choice": 2, "cell": {"a": 8.479, "b": 8.99, "c": 6.56}, "sites": [["Rb", "2a", 0.25, 0.25, 0.1692], ["Rb", "8g", 0.0145, 0.5614, 0.2598], ["Cm", "2b", 0.25, 0.75, 0.7858], ["O", "4e", 0.25, 0.5413, 0.967], ["O", "4f", 0.5292, 0.25, 0.3922]], "relaxed_in": "r²SCAN+rVV10", "starting_structure": "a guess, made by putting other elements into another crystal's structure, with its cell estimated from like compounds, by learned potentials and a fit to DFT's volumes"}, "ground_state": {"method": "r²SCAN+rVV10", "program": "dft", "energy_above_hull_meV_per_atom": 0, "magnetic_order": "antiferromagnetic", "kind_of_order_is_decided_in_this_method": false}, "notes_on_the_results": {"notes": ["In the calculated order, spins are parallel out to 6.56 Å, and opposed in all of the Cm–Cm pairs at 6.79 Å and in all at 7.23 Å. The real crystal's pattern can be another.", "It isn't an altermagnet, since an inversion takes one spin's atoms to the other's, which makes the two spins' bands the same at every k-point. None of the orders that were searched is one.", "The remaining notes are on the crystal's structure and ground state.", "The magnetic order is undecided, since the lowest states are too close to rank with confidence."]}}